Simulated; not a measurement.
{"formula": "Ba2BiCu2S5", "space_group": "C2/m", "property": "orbital make-up of the electronic states", "method": {"name": "r²SCAN, with Löwdin's projections of the states", "program": "our DFT code", "known_error": "In our tests on 61 crystals, our DFT code and VASP agreed within 0.05 eV on a centre and 1 point on a share nine times in ten, but another choice of orbitals often changes a share by 10 to 60% of itself, and typically moves a centre by 0.1 eV, or by 0.3 for an early metal's d and 0.7 for a metal's p."}, "notes": ["Our DFT code projects the states on free atoms' orbitals, made orthogonal by Löwdin's method, and our own script averages over energy, so counts and shares are approximate.", "A shell's centre is the mean energy of the middle 80% of its filled states, over all its element's atoms, and its marks are the means around their 10% and 90% points. Its count includes its share of the bonds, so a formally empty shell has one too.", "Energies are from the Fermi level, and states are counted down to −12 eV, or −17 for Ba 5p, Bi 6s, Bi 6p and S 3p. A shell may have gaps between its marks, so its centre is a mean and needn't be a level. Weight in a distant band can pull a mark far out, and the centre too.", "Densities of states are of both spins, and are converged to about 5%, except beside narrow peaks and in dips. Those at the Fermi level are averaged over about 0.1 eV, so beside a steep edge they take in its tail.", "The rest of the states lies in shells that aren't named, such as most elements' outer s, or in no orbital, as between the atoms. Most metals' empty p shells aren't projected on, so their neighbours' counts and shares take in part of that weight.", "The empty d shell of Ba is projected on for the shares, and not for the counts.", "The d shell of Ba is wide enough to take in part of the neighbours' states, so its weight at the Fermi level can be too high.", "These states are calculated without spin–orbit coupling, which would split Ba 5p and Bi 6p."], "values": {"filled_shells": {"Ba 5p": {"electrons_per_atom": 6.0, "centre_eV": -12.56, "lower_mark_eV": -13.5, "upper_mark_eV": -11.7}, "Bi 6s": {"electrons_per_atom": 2.0, "centre_eV": -10.03, "lower_mark_eV": -13.8, "upper_mark_eV": -2.5}, "Bi 6p": {"electrons_per_atom": 2.2, "centre_eV": null, "lower_mark_eV": null, "upper_mark_eV": -2.4}, "Cu 3d": {"electrons_per_atom": 9.7, "centre_eV": -2.01, "lower_mark_eV": -3.6, "upper_mark_eV": -0.6}, "S 3p": {"electrons_per_atom": 5.1, "centre_eV": -2.54, "lower_mark_eV": -4.6, "upper_mark_eV": -0.5}}, "states_at_the_fermi_level_per_eV_per_atom": 0.45, "mean_states_per_eV_per_atom_in_ranges_from_the_fermi_level": {"−1.5 to 0 eV": 1.01, "−0.3 to 0 eV": 0.69, "0 to 0.3 eV": 0.33, "0 to 1.5 eV": 0.067}, "shares_at_the_fermi_level_percent": {"S 3p": 55, "Cu 3d": 38, "Ba 5d": 4, "the rest": 3}, "states_at_the_fermi_level_per_eV_per_atom_of_its_element": {"Ba 5d": 0.081, "Bi 6s": 0.021, "Bi 6p": 0.007, "Cu 3d": 0.85, "S 3p": 0.49}}, "structure": {"cell": {"a": 13.602, "b": 4.081, "c": 9.437, "beta": 115.33}, "sites": [["Ba", "4i", 0.1786, 0, 0.7097], ["Bi", "2a", 0, 0, 0], ["Cu", "4i", 0.4374, 0, 0.6869], ["S", "2d", 0, 0.5, 0.5], ["S", "4i", 0.1448, 0, 0.3208], ["S", "4i", 0.3848, 0, 0.0711]], "relaxed_in": "r²SCAN", "starting_structure": "a guess, made by putting other elements into another crystal's structure, and relaxing or resizing it with learned potentials"}, "ground_state": {"method": "r²SCAN", "program": "our DFT code", "energy_above_hull_meV_per_atom": 5, "magnetic_order": "none"}, "notes_on_the_results": {"notes": ["Part of Bi 6p lies far down, among the s bands, which pull its lower mark down to −12.6 eV, and can pull its centre too, which comes out at −4.82 eV, so neither is given as a value.", "Within 1.5 eV of the Fermi level the density of states, per eV and atom and averaged over about 0.1 eV, is highest (1.43) at −1.40 eV. It stays above half of that from −2.33 to −0.18 eV, which reaches beyond those 1.5 eV. Within 1.5 eV of the Fermi level it is lowest (0.000) at +1.20 eV."]}, "run_times": {"this_property": ["Our DFT code, r²SCAN single point with density of states, 2 runs (10 atoms, 10×10×10 k-mesh, 18×18×18 k-mesh for the density of states): 2.4 to 2.6 min each on 16 vCPUs (AMD EPYC).", "Of these, the runs added for the analysis of the shells (methods run: r²SCAN) used 38 vCPU-minutes.", "Of these, the runs added for the analysis of the Fermi level (methods run: r²SCAN) used 41 vCPU-minutes.", "A calculation may also rest on runs that weren't added for it."]}}